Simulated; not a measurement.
{"property": "energy of slip along a plane", "host": "BAs", "host_structure": "zinc-blende", "slip": "slip by 1/2[1 -1 0] on (1 1 1), in the shuffle set", "condition": "+2% of biaxial strain", "series": ["The slip by 1/2[1 -1 0] on (1 1 1), in the shuffle set in zinc-blende BAs, by biaxial strain"], "definition": "It's the generalised stacking-fault energy: the excess over the perfect crystal, for each unit of area, as the crystal above a plane slips on that below. Its highest value is the unstable fault energy, and isn't a dislocation's Peierls barrier. On the straight path the atoms and the cell relax only along the normal. Its second half mirrors its first. On the free path they also relax sideways, at right angles to the vector. No atom relaxes along the vector, and the plane keeps its smallest cell, so a lower route may exist. The strain lies in the fault's plane, and the crystal is free along the normal.", "method": "r²SCAN, with plane waves and PAW, in a leaning periodic cell of 16 atoms with no vacuum, and one slip plane in its 22 Å. The learned potential PET-MAD mapped 143 shifts, up to 1.2 Å to either side of the straight path, in the unstrained neutral crystal. Its lowest route gave the free path's starts. The plane waves faded out smoothly about a cutoff of 390 eV, with Gaussian smearing of 0.05 eV, and energies are taken to zero width. It was relaxed on 8×8×1 k-points, and its energy is on 13×13×1. The DFT code's search for lower electronic states ran on each final structure, and included magnetic ones. HSE06, PBEsol and LDA repeated the highest points as single points on r²SCAN's structures, at 300, 300 and 300 eV. The structures were scaled by 0.997 for PBEsol and 0.989 for LDA, which brings the pure host to that functional's own volume. HSE06 took the coarser mesh, and its energies add r²SCAN's change from that to the finer one. There is no spin–orbit coupling, and no vibration or temperature. Neighbours are listed out to 2.53 Å, or to 1.22 times the nearest one's distance if that is more.", "known_errors": "The energy of slip hasn't been checked against measurements. Cells half as long again moved six curves' tops by 0.3% on average. A search on a wider grid, with about four times the points, found no lower unbroken path for any of 20 curves drawn at random. The effect of strain or of carriers hasn't been checked against measurements.", "geometry_r2SCAN": {"vector_in_the_printed_cells_ang": [1.725, -2.988, 0.0], "its_length_ang": 3.451, "gap_between_the_atomic_planes_ang": 2.073}, "straight_path": {"highest_energy_mJ_per_m2": {"r2SCAN": 3095, "HSE06": 3329, "PBEsol": 2925, "LDA": 3018}, "agreement": "The methods agree on the sign. They span 404, or 13% of their mean size.", "its_share_of_the_vector": 0.5, "steepest_slope_r2SCAN_GPa": 31.05, "curve_r2SCAN": {"share_of_the_vector": [0.083, 0.167, 0.25, 0.333, 0.417, 0.5], "energy_mJ_per_m2": [153, 607, 1335, 2212, 2888, 3095], "restoring_stress_GPa": [10.59, 20.86, 29.15, 29.87, 14.99, 0.0], "expansion_along_the_normal_ang": [0.0, 0.02, 0.05, 0.14, 0.28, 0.37], "gap_on_the_mesh_eV": [1.46, 1.23, 0.84, 0.23, 0.0, 0.0], "largest_moment_muB": [0.0, 0.0, 0.0, 0.0, 0.1, 0.19], "shortest_distance_across_the_plane_ang": ["B–As 2.09", "B–As 2.14", "B–As 2.24", "B–As 2.45", "B–As 2.78", "B–As 3.07"]}, "at_the_highest_point_r2SCAN": {"on_the_coarser_mesh_mJ_per_m2": 3110, "nearest_inequivalent_atoms": [{"element": "B", "height_ang": -3.93, "neighbours_ang": "3 As at 2.101, 1 As at 2.116", "bader_charge_e": 0.16, "moment_muB": 0.02}, {"element": "As", "height_ang": -1.82, "neighbours_ang": "3 B at 2.067, 1 B at 2.116", "bader_charge_e": -0.11, "moment_muB": 0.04}, {"element": "B", "height_ang": -1.27, "neighbours_ang": "3 As at 2.067", "bader_charge_e": 0.16, "moment_muB": 0.19}, {"element": "As", "height_ang": 1.27, "neighbours_ang": "3 B at 2.102", "bader_charge_e": -0.22, "moment_muB": -0.07}, {"element": "B", "height_ang": 1.94, "neighbours_ang": "1 As at 2.091, 3 As at 2.102", "bader_charge_e": 0.19, "moment_muB": -0.0}, {"element": "As", "height_ang": 4.03, "neighbours_ang": "1 B at 2.091, 3 B at 2.102", "bader_charge_e": -0.17, "moment_muB": -0.01}], "cell_ang": [[3.451, 0.0, 0.0], [1.725, 2.989, 0.0], [0.863, 0.498, 22.382]], "atoms_ang": ["As 1.725 0.996 0.857", "B 3.451 1.992 1.536", "As 3.451 1.992 3.609", "B 5.176 2.989 4.285", "As 5.176 2.989 6.363", "B 1.725 0.996 7.029", "As 1.725 0.996 9.145", "B 3.451 1.992 9.694", "As 0.863 0.498 12.229", "B 2.588 1.494 12.899", "As 2.588 1.494 14.990", "B 4.314 2.490 15.661", "As 4.314 2.490 17.738", "B 0.863 0.498 18.414", "As 0.863 0.498 20.488", "B 2.588 1.494 21.166"]}}, "free_path": {"highest_energy_mJ_per_m2": {"r2SCAN": 2946, "HSE06": 3161, "PBEsol": 2738, "LDA": 2821}, "agreement": "The methods agree on the sign. They span 423, or 15% of their mean size.", "its_share_of_the_vector": 0.5, "curve_r2SCAN": {"share_of_the_vector": [0.083, 0.167, 0.25, 0.333, 0.417, 0.5, 0.583, 0.667, 0.75, 0.833, 0.917], "energy_mJ_per_m2": [152, 602, 1315, 2166, 2781, 2946, 2781, 2166, 1315, 602, 152], "restoring_stress_GPa": [10.55, 20.56, 28.42, 28.68, 12.48, 0.0, -12.48, -28.68, -28.42, -20.56, -10.55], "expansion_along_the_normal_ang": [0.01, 0.01, 0.04, 0.12, 0.25, 0.29, 0.25, 0.12, 0.04, 0.01, 0.01], "move_to_the_side_ang": [-0.01, -0.06, -0.13, -0.23, -0.42, -0.56, -0.42, -0.23, -0.13, -0.06, -0.01], "gap_on_the_mesh_eV": [1.46, 1.21, 0.76, 0.12, 0.0, 0.0, 0.0, 0.12, 0.76, 1.21, 1.46], "largest_moment_muB": [0.0, 0.0, 0.0, 0.0, 0.1, 0.14, 0.1, 0.0, 0.0, 0.0, 0.0], "shortest_distance_across_the_plane_ang": ["B–As 2.09", "B–As 2.14", "B–As 2.23", "B–As 2.43", "B–As 2.77", "B–As 3.03", "B–As 2.77", "B–As 2.43", "B–As 2.23", "B–As 2.14", "B–As 2.09"]}, "at_the_highest_point_r2SCAN": {"on_the_coarser_mesh_mJ_per_m2": 2962, "nearest_inequivalent_atoms": [{"element": "B", "height_ang": -3.89, "neighbours_ang": "3 As at 2.102, 1 As at 2.107", "bader_charge_e": 0.16, "moment_muB": 0.02}, {"element": "As", "height_ang": -1.78, "neighbours_ang": "1 B at 2.056, 2 B at 2.077, 1 B at 2.107", "bader_charge_e": -0.12, "moment_muB": 0.03}, {"element": "B", "height_ang": -1.22, "neighbours_ang": "1 As at 2.056, 2 As at 2.077", "bader_charge_e": 0.15, "moment_muB": 0.14}, {"element": "As", "height_ang": 1.22, "neighbours_ang": "1 B at 2.093, 2 B at 2.113", "bader_charge_e": -0.21, "moment_muB": -0.06}, {"element": "B", "height_ang": 1.9, "neighbours_ang": "1 As at 2.083, 1 As at 2.093, 2 As at 2.113", "bader_charge_e": 0.19, "moment_muB": -0.0}, {"element": "As", "height_ang": 3.99, "neighbours_ang": "1 B at 2.083, 3 B at 2.104", "bader_charge_e": -0.18, "moment_muB": -0.01}], "cell_ang": [[3.451, 0.0, 0.0], [1.725, 2.989, 0.0], [0.377, 0.218, 22.302]], "atoms_ang": ["As 1.872 1.081 0.896", "B 3.597 2.077 1.575", "As 3.595 2.076 3.649", "B 5.321 3.072 4.325", "As 5.321 3.072 6.402", "B 1.870 1.080 7.071", "As 1.822 1.052 9.178", "B 3.535 2.041 9.738", "As 0.545 0.315 12.180", "B 2.259 1.304 12.862", "As 2.254 1.301 14.945", "B 3.977 2.296 15.620", "As 3.978 2.297 17.696", "B 0.526 0.304 18.374", "As 0.525 0.303 20.447", "B 2.250 1.299 21.126"]}}, "perfect_crystal_r2SCAN": {"space_group": "F-43m (216)", "unstrained_cell_to_which_the_indices_refer": {"a_ang": 4.785, "b_ang": 4.785, "c_ang": 4.785, "alpha": 90.0, "beta": 90.0, "gamma": 90.0}, "bulk_modulus_at_fixed_shape_and_sites_GPa": 141, "unstrained_gap_eV": 1.38, "stress_xx_yy_zz_GPa_tension_positive": [6.9, 6.9, 0.0], "atoms": [{"element": "As", "neighbours_ang": "1 B at 2.073, 3 B at 2.105", "bader_charge_e": -0.2}, {"element": "B", "neighbours_ang": "1 As at 2.073, 3 As at 2.105", "bader_charge_e": 0.2}]}, "run_times": ["r²SCAN relaxation of the perfect crystal, in the DFT code (2 atoms): 7 s on 8 vCPUs (AMD EPYC).", "a search of paths of slip on the learned potential PET-MAD (10 atoms): 35 s on 16 vCPUs (AMD EPYC).", "r²SCAN single points of the perfect crystal, in the DFT code (16 atoms): 69 s on 8 vCPUs (Intel Xeon).", "r²SCAN relaxations and single points along a slip, in the DFT code, 3 runs (16 atoms): 201 to 790 s each on 16 vCPUs (AMD EPYC, Intel Xeon).", "HSE06 single points on r²SCAN's structures, in the DFT code (16 atoms): 190 s on 16 vCPUs (Intel Xeon 6975P-C).", "PBEsol search for the perfect crystal's volume, in the DFT code (2 atoms): 7 s on 8 vCPUs (AMD EPYC).", "PBEsol single points on r²SCAN's structures, in the DFT code (16 atoms): 47 s on 16 vCPUs (Intel Xeon).", "LDA search for the perfect crystal's volume, in the DFT code (2 atoms): 5 s on 8 vCPUs (Intel Xeon).", "LDA single points on r²SCAN's structures, in the DFT code (16 atoms): 83 s on 16 vCPUs (Intel Xeon)."]}